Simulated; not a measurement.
{"formula": "Zr4Rh3Au", "space_group": "Imm2", "property": "Bader charges", "method": {"name": "r²SCAN, with Bader's analysis of the density", "program": "our DFT code", "known_error": "In our tests on over 100 crystals, our DFT code's and VASP's mean charges of an element differed by 0.01 e in the median, and by about 0.3 e at most, in perchlorates, where our DFT code's match a calculation with all the electrons."}, "notes": ["Sites are numbered by element in the order of the structure's list, and are given only where an element's atoms differ by 0.05 e or more.", "A Bader charge is not an oxidation state: in a salt it's usually smaller, and in an alloy it also counts how the atoms share the space.", "Our own script averages the atoms' charges, and gives any maximum of the density on a bond between two like atoms of a non-metal or metalloid to those atoms.", "Electrons between the atoms, as in an electride, count as an atom's unless the density has a maximum there.", "The values leave out spin–orbit coupling."], "structure": {"cell": {"a": 3.347, "b": 8.673, "c": 10.304}, "sites": [["Zr", "2a", 0, 0, 0], ["Zr", "2b", 0, 0.5, 0.0115], ["Zr", "4d", 0, 0.2614, 0.2896], ["Rh", "2a", 0, 0, 0.7377], ["Rh", "4d", 0, 0.2507, 0.5513], ["Au", "2b", 0, 0.5, 0.7346]], "relaxed_in": "r²SCAN", "starting_structure": "a guess, made by putting other elements into another crystal's structure, and relaxing or resizing it with learned potentials"}, "values": {"mean_charges_e": {"Zr": 1.63, "Rh": -1.64, "Au": -1.57}, "charges_of_unlike_sites_e": {"Rh1": -1.74, "Rh2": -1.6}, "mean_basin_volumes_Å3": {"Zr": 14.0, "Rh": 22.9, "Au": 24.9}}, "ground_state": {"method": "r²SCAN", "program": "our DFT code", "energy_above_hull_meV_per_atom": 0, "magnetic_order": "none"}, "run_times": {"this_property": ["Our DFT code, r²SCAN single point with Bader charges (8 atoms, 640 k-points): 49 s on 4 vCPUs (AMD EPYC)."]}}